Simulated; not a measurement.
{"reaction": "NbI5 + Al(CH3)3 → Nb(CH3)I4 + Al(CH3)2I", "what": "Exchange of ligands in the gas: I on Nb changes places with CH3 on the Al of Al(CH3)3.", "about": "One reaction of two uncharged molecules in the gas. The first is a precursor for atomic layer or chemical vapour deposition, a fragment of one or the product of its earlier exchanges, and the other a co-reactant, etchant, by-product or radical that it may meet. Such reactions run where doses overlap, and are only analogues of those on a surface. The reaction was listed by rule, so the same pair may react faster in another way, and its molecules may never have been made. Each is taken as a monomer, though some, such as BH3 and many of Al's, dimerise. Formulas show which atoms are joined, and no multiple bonds.", "method": {"program": "PySCF 2.15.1, in Gaussian basis sets with density fitting. Elements beyond Kr have scalar-relativistic core potentials, and lighter ones no relativity.", "search": "The learned potential OrbMol-v2 searched each molecule's shapes, conformers and spins. It sought the path from random guesses with the bonds half made, and by drawing the free molecules together, and followed each saddle down on both sides. Isomers of one complex are taken to interconvert freely.", "structures": "The lowest few forms of each molecule and the lowest path's saddles were relaxed in ωB97X-D3(BJ), in def2-TZVP with def2-SVP on C and H. So were that path's intermediates, and the reactants' complex and the deepest one where the potential binds them by over 34 kJ/mol, in one whole spin. That functional also gave the harmonic vibrations (by finite differences), the dipoles, the Mayer bond orders and the Hirshfeld charges, whose free atoms are spherical, spin-restricted Hartree–Fock ones.", "energies": "Single points on those structures in def2-TZVPD, with no counterpoise correction. ωB97M-V is the main method, and each molecule has the spin that is lowest in it. Open shells are unrestricted, and so is a singlet saddle, pair's complex or molecule with a partly filled d shell, where ωB97X-D3(BJ) finds that lower. Those states were tested for stability only in that functional, from which the others start. The d⁰ molecules of Cr, Ru and Os were tested too, unless a doubt says otherwise, but are taken as open shells only where all four functionals prefer that by 8 kJ/mol or more, since exact exchange favours it. Other singlet molecules are restricted and untested. r²SCAN has no exact exchange, and usually puts barriers too low. Spin–orbit coupling is left out, but for the levels of free O, OH and halogen atoms, which are from separate first-order PBE0 runs in our DFT code.", "CCSD(T)": "On restricted Hartree–Fock orbitals with a frozen core, in def2-TZVPP, plus MP2's change on going to def2-QZVPP. It isn't extrapolated to a complete basis. Transition metals' outer s and p shells, and the d shells of Ga to Br and In to I, are correlated in these valence bases with no counterpoise correction, which overbinds their saddles and complexes (by up to 26 kJ/mol, or 39%, in a few tests in MP2).", "thermal_terms": "Ideal gases at 1 bar, of rigid rotors with unscaled harmonic vibrations, each in one conformer. The entropy of modes under about 100 cm⁻¹ is damped by Grimme's formula. All the methods share these terms."}, "known_errors": ["Against measurements on small molecules, ωB97M-V missed three of our five marks. Its reaction enthalpies are off by 7 kJ/mol on average (8%) in 27 cases with no transition metal, which passed, and by 20 (24%) in 14 with one, which missed. Its 16 rates of abstraction are off threefold on average, which passed. Its 12 other rates are off twentyfold, and their changes between like cases by 106%, which missed. The worst are its only two of transition metals: Ti(NMe2)4 with NH3 is ten million times too slow, for no known reason, and Fe(CO)4 with H2, which changes spin, 20,000 times too fast. Its 20 activation energies are off by 7 kJ/mol (42%), which missed. In that order CCSD(T), which lacks that Ti case, is off by 6%, 16%, elevenfold, eightfold and 21%. Four more cases have no calculated rate. Nearly all the rates are of silanes and germanes, and none is of Mo, W, Ru, Rh or Ir, nor of an exchange between centres, a silylation, an addition to an oxo or a transfer of O.", "In 47 random cases with a rate, most of them small, a separate search from other random starts gave one over ten times higher in 1 (2%), by 300,000 times, and over ten times lower in 2.", "DFT refines only the potential's lowest saddle for a stage, unless that fails. "], "molecules": {"NbI5": {"spin": "singlet", "reacting_bonds": ["Nb–I 2.60 Å, order 1.27"], "charges_e": ["Nb +0.46"], "dipole_D": 0.14, "symmetry_number": 6}, "Al(CH3)3": {"spin": "singlet", "reacting_bonds": ["Al–C 1.96 Å, order 1.05"], "dipole_D": 0.01, "symmetry_number": 6}, "Nb(CH3)I4": {"spin": "singlet", "reacting_bonds": ["Nb–C 2.15 Å, order 1.13"], "charges_e": ["Nb +0.54"], "dipole_D": 0.68, "symmetry_number": 2}, "Al(CH3)2I": {"spin": "singlet", "reacting_bonds": ["Al–I 2.47 Å, order 1.13"], "charges_e": ["Al +0.53"], "dipole_D": 2.25, "symmetry_number": 2}}, "reaction_enthalpy_at_298_K_kJ_mol": {"ωB97M-V": -44.1, "PW6B95-D3(BJ)": -25.9, "PBE0-D3(BJ)": -32.1, "r²SCAN-D4": -32.4, "CCSD(T)": -32.2, "range": "18.2 kJ/mol, 55% of their mean size", "signs": "agree"}, "of_which_zero_point_kJ_mol": 3.8, "reaction_entropy_at_298_K_J_mol_K": 13.8, "ωB97M-V_reaction_free_energy_at_1_bar_kJ_mol": {"100 °C": -49.6, "200 °C": -51.5, "300 °C": -53.4, "400 °C": -55.5}, "paths": [{"whole_spin": "singlet", "tries": 128, "path": "The lowest found, which DFT didn't confirm whole, so it has no rate. A lower one may exist.", "stages": [{"no_saddle_in_DFT": "The potential has one between the reactants' complex and an intermediate with both the old and the new bonds. DFT converged no saddle from it.", "electronic_energy_of_the_potentials_saddle_over_the_free_reactants_kJ_mol": {"ωB97M-V": -41.4, "PW6B95-D3(BJ)": -52.8, "PBE0-D3(BJ)": -45.2, "r²SCAN-D4": -40.7, "range": "12.1 kJ/mol, 27% of their mean size", "signs": "agree"}}, {"no_barrier": "On the potential the free products can fall together into an intermediate with both the old and the new bonds with no barrier. ωB97X-D3(BJ) single points at 17 places on that approach, from +6 to -55 kJ/mol over those molecules in their lowest spins, show none over 4 kJ/mol, though one between two of them wouldn't show, and that functional and basis tend to bind more than ωB97M-V does."}], "lowest_complexes_found": [{"what": "the products' complex", "enthalpy_over_the_free_reactants_at_298_K_kJ_mol": {"ωB97M-V": -112.0, "PW6B95-D3(BJ)": -106.4, "PBE0-D3(BJ)": -102.4, "r²SCAN-D4": -79.7, "range": "32.3 kJ/mol, 32% of their mean size", "signs": "agree"}, "entropy_at_298_K_J_mol_K": -183.9, "parting": ["Nb–I 2.90 Å, order 0.73", "Al–C 3.90 Å, order 0.00"], "forming": ["Nb–C 2.16 Å, order 1.13", "Al–I 2.64 Å, order 0.60"], "other_bonds_between_the_two": ["I–Al 2.64 Å, order 0.59"], "charge_on_the_first_reactants_atoms_e": 0.15}, {"what": "an intermediate with both the old and the new bonds", "enthalpy_over_the_free_reactants_at_298_K_kJ_mol": {"ωB97M-V": -57.4, "PW6B95-D3(BJ)": -67.8, "PBE0-D3(BJ)": -60.8, "r²SCAN-D4": -42.4, "range": "25.4 kJ/mol, 44% of their mean size", "signs": "agree"}, "entropy_at_298_K_J_mol_K": -197.0, "parting": ["Nb–I 2.87 Å, order 0.76", "Al–C 2.13 Å, order 0.49"], "forming": ["Nb–C 2.38 Å, order 0.73", "Al–I 2.58 Å, order 0.55"], "other_bonds_between_the_two": ["Nb–H 2.27 Å, order 0.14"], "charge_on_the_first_reactants_atoms_e": 0.12}]}], "run_times": ["search over shapes, conformers and spins, with the learned potential OrbMol-v2, 4 runs (6 to 13 atoms): 17 to 26 s each on 4 vCPUs (AMD EPYC).", "ωB97X-D3(BJ) relaxations and vibrations, and single points in four functionals, in PySCF, 2 runs (6 to 9 atoms): 1,032 to 2,190 s each on 8 vCPUs (AMD EPYC).", "ωB97X-D3(BJ) relaxations and vibrations, and single points in four functionals, in PySCF, 2 runs (10 to 13 atoms): 277 to 320 s each on 4 vCPUs (AMD EPYC).", "search for a reaction's path, with the learned potential OrbMol-v2, 2 runs (19 atoms): 498 to 513 s each on 16 vCPUs (AMD EPYC).", "ωB97X-D3(BJ) saddle search and vibrations, and single points in four functionals, in PySCF (19 atoms): 35,370 s on 16 vCPUs (AMD EPYC).", "ωB97X-D3(BJ) single points along a path, in PySCF (19 atoms): 1,082 s on 16 vCPUs (AMD EPYC).", "ωB97X-D3(BJ) relaxation of a complex, its vibrations, and single points in four functionals, in PySCF, 2 runs (19 atoms): 4,872 to 5,114 s each on 16 vCPUs (AMD EPYC, Intel Xeon).", "CCSD(T) in a triple-zeta basis, and MP2 in that and a quadruple-zeta one, in PySCF, 2 runs (6 to 9 atoms): 2,899 to 4,140 s each on 32 vCPUs (AMD EPYC).", "CCSD(T) in a triple-zeta basis, and MP2 in that and a quadruple-zeta one, in PySCF, 2 runs (10 to 13 atoms): 258 to 398 s each on 8 vCPUs (AMD EPYC)."]}